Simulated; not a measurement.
{"formula": "Y6SeO12", "space_group": "R-3", "property": "Bader charges", "method": {"name": "r²SCAN, with Bader's analysis of the density", "program": "our DFT code", "known_error": "In our tests on over 100 crystals, our DFT code's and VASP's mean charges of an element differed by 0.01 e in the median, and by about 0.3 e at most, in perchlorates, where our DFT code's match a calculation with all the electrons."}, "notes": ["Sites are numbered by element in the order of the structure's list, and are given only where an element's atoms differ by 0.05 e or more.", "A Bader charge is not an oxidation state: in a salt it's usually smaller, and in an alloy it also counts how the atoms share the space.", "Our own script averages the atoms' charges, and gives any maximum of the density on a bond between two like atoms of a non-metal or metalloid to those atoms.", "The remaining notes are on the crystal's structure and ground state.", "The gap in r²SCAN is typically 20 to 30% too narrow, by our tests."], "values": {"mean_charges_e": {"Y": 2.23, "Se": 2.8, "O": -1.35}, "charges_of_unlike_sites_e": {"O1": -1.44, "O2": -1.26}, "mean_basin_volumes_Å3": {"Y": 12.4, "Se": 6.8, "O": 14.1}}, "structure": {"cell": {"a": 9.664, "c": 9.29}, "sites": [["Y", "18f", 0.045, 0.2554, 0.6456], ["Se", "3a", 0, 0, 0], ["O", "18f", 0.0337, 0.2266, 0.4033], ["O", "18f", 0.0436, 0.1772, 0.8925]], "relaxed_in": "r²SCAN", "starting_structure": "a guess, made by putting other elements into another crystal's structure, and relaxing or resizing it with learned potentials"}, "ground_state": {"method": "r²SCAN", "program": "our DFT code", "energy_above_hull_meV_per_atom": 8, "magnetic_order": "none"}, "run_times": {"this_property": ["Our DFT code, r²SCAN single point with Bader charges (19 atoms, 160 k-points): 22 s on 4 vCPUs (AMD EPYC)."]}}